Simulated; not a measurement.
{"material": "Pnma MoO₃(100) on P-4m2 CdZnTe₂(100) [zincblende (110)]", "family": "junctions of semiconductors and insulators", "design": {"substrate": "CdZnTe2", "film": "MoO3", "fit": 1}, "method": "One abrupt interface between two stoichiometric slabs in vacuum, at 0 K, with the film strained to the substrate. Indices are on the axes of each space group's standard setting. Each crystal was relaxed beforehand in r²SCAN+rVV10 in VASP. The learned potential PET-MAD ranked its faces and endings, and with D3 chose the arrangement, and but for magnetic metals and some other magnets set the film's thinning and inner displacements and each slab's far face, which DFT holds as they are. r²SCAN+rVV10 in our DFT code (PAW, 480 eV, dipole correction) relaxed up to 6 Å on each side of the interface, and the same atoms of each slab alone, for up to three pairs of endings. The values are those of the pair with the highest work of separation less the cost of its two cuts, which is the potential's less what the bare slabs gain in DFT. Band edges are those of the unstrained bulk crystals in HSE06, plus any spin–orbit shift from r²SCAN in VASP, lined up by the atoms' potentials in each slab's middle, and followed to the interface along any field there.", "check_against_measurements": {"summary": "The valence offsets were compared with published measurements on 103 pairs, whatever face was measured, and the conduction offsets on 40, many of them derived from measured gaps. They were 0.91 and 0.93 eV off (root mean square). Half of the valence offsets were within 0.38 eV, but 19 missed by over 1 eV, and the worst by 3.9 eV. Sorted afterwards, those with a face that is said to be made neutral by a partly filled plane, or with a warning of a field, did no better than predicting no change, and those with a gap of over 6 eV were about 1.2 eV off. The work and the dipole are unchecked. About a fifth of the library was added after this comparison: most of its magnets, ordered alloys and semimetals, every crystal of over 24 atoms, and those with Pr, Nd or a noble gas.", "properties": {"valence offset": {"bar": "missed, with a mean error in a change of 0.92 eV, against a bar of 0.35 and 1.76 for predicting no change", "least_change_taken_as_resolved": "0.95 eV"}, "conduction offset": {"bar": "missed, with a mean error in a change of 0.70 eV, against a bar of 0.35 and 1.42 for predicting no change", "least_change_taken_as_resolved": "0.95 eV"}}}, "warnings": ["Under this face, CdZnTe₂'s ordered cell has planes with unlike shares of Cd and Zn, where a random alloy's are alike. So its bare levels and the values belong to this ordering and ending, and needn't be the alloy's.", "CdZnTe₂ is a small ordered cell, which stands for a crystal whose mixed atoms are usually disordered. Its gap and band edges may differ from a random one's by a few tenths of an eV.", "Nothing tests how far the two crystals would react in time, or whether this interface could be grown. Other faces, endings or oxygen contents can give very different values."], "caution": "Some of these results are doubtful; see the notes after them.", "substrate": {"formula": "CdZnTe2", "space_group": "P-4m2", "lattice_lengths_A": [4.431, 4.431, 6.381], "face": "(100)", "cells_in_the_ending": 1, "outer_planes_before_relaxing": "CdTe, ZnTe at 2.2 Å", "on_the_relaxed_bare_face": "each element's outermost atom lies at a depth of 0.0 Å for Te, 0.7 Å for Cd and 2.3 Å for Zn", "hse06_gap_eV": 1.53, "r2scan_rvv10_gap_without_spin_orbit_coupling_eV": 1.36, "spin_orbit_coupling_included": true, "bare_ionisation_energy_eV": 5.32, "bare_electron_affinity_eV": 3.79}, "film": {"formula": "MoO3", "space_group": "Pnma", "lattice_lengths_A": [13.616, 3.687, 3.901], "face": "(100)", "cells_in_the_ending": 1, "outer_planes_before_relaxing": "O, MoO at 1.8 Å, O at 2.2 Å", "on_the_relaxed_bare_face": "each element's outermost atom lies at a depth of 0.0 Å for O and 1.7 Å for Mo", "note": "The lattice lengths are the unstrained crystal's, and the bare levels the strained film's.", "hse06_gap_eV": 3.2, "r2scan_rvv10_gap_without_spin_orbit_coupling_eV": 2.25, "spin_orbit_coupling_included": true, "bare_ionisation_energy_eV": 9.57, "bare_electron_affinity_eV": 6.37}, "fit": "6 cells of MoO₃(100) on 3 of CdZnTe₂(100), with [001] along [011], in 84.8 Å² and 204 atoms; the film is strained by +0.1% and −1.8% in the plane and +1.4% along its normal", "values": {"valence_offset_eV": -3.13, "conduction_offset_eV": -1.46, "work_of_separation_J_per_m2": 0.19, "shortest_distance_across_A": 3.06, "interface_dipole_eV": 1.12, "alignment": "staggered (type II), with the lower conduction edge in MoO₃ and the higher valence edge in CdZnTe₂"}, "standard_errors": {"valence_offset_eV": 0.2, "conduction_offset_eV": 0.2, "interface_dipole_eV": 0.2}, "definitions": {"valence_offset_eV": "The film's valence edge less the substrate's.", "conduction_offset_eV": "The film's conduction edge less the substrate's.", "work_of_separation_J_per_m2": "The energy to part the interface into two relaxed slabs, with the film still strained.", "shortest_distance_across_A": "The shortest distance between an atom of the substrate and one of the film.", "interface_dipole_eV": "How far joining raises the film's levels against the substrate's, from where a common vacuum level puts them.", "standard_errors": "Rough allowances for tied endings, a field in a slab, charge in r²SCAN's bands or a semimetal's gap on the k-mesh. They aren't statistical, and leave out the method's own error."}, "search": ["the learned potential PET-MAD, with D3's dispersion, relaxed 32 placings of 2 pairs of endings, and has a work of separation of 0.33 J/m² for this one", "CdZnTe₂ ends, before relaxing and in one cell of its face, in CdTe, ZnTe at 2.2 Å", "MoO₃ ends, before relaxing and in one cell of its face, in O, MoO at 1.8 Å, O at 2.2 Å", "CdZnTe₂'s indices are on its ordered cell's axes, and its (100) is the (110) face of its parent zincblende"], "other_endings": ["in the same DFT with CdZnTe₂ ending in ZnTe, CdTe at 2.2 Å, which ranks 0.03 J/m² behind: valence offset −3.14 eV, conduction offset −1.46 eV, dipole +1.01 eV and work of separation 0.17 J/m², with a bare ionisation energy of 5.42 eV for CdZnTe₂ and O–Te nearest across (its joined cell's furthest atom, of Zn, moved 0.72 Å; less sure, for charge in r²SCAN's own bands)"], "bonding": "shortest distance across 3.06 Å (O–Cd, the film's atom first); contacts within 1.17 times their covalent radii and 0.7 Å of both atoms' shortest: none", "structure": {"cell_A": [[4.431, 6.381, 0.0], [-8.861, 6.381, 0.0], [0.0, 0.0, 56.0]], "symbols": "Zn Te Cd Te Zn Te Cd Te Zn Te Cd Te Zn Te Cd Te Zn Te Cd Te Zn Te Cd Te Zn Te Cd Te Zn Te Cd Te Zn Te Cd Te Zn Te Cd Te Zn Te Cd Te Zn Te Cd Te Zn Te Cd Te Zn Te Cd Te Zn Te Cd Te O Mo O O O O Mo O O Mo O O O O Mo O O Mo O O O O Mo O O Mo O O O O Mo O O Mo O O O O Mo O O Mo O O O O Mo O O Mo O O O O Mo O O Mo O O O O Mo O O Mo O O O O Mo O O Mo O O O O Mo O O Mo O O O O Mo O O Mo O O O O Mo O O Mo O O O O Mo O O Mo O O O O Mo O O Mo O O O O Mo O O Mo O O O O Mo O O Mo O O O O Mo O O Mo O O O O Mo O", "substrate_atoms": 60, "positions_from_the_learned_potential_A": [[-2.22, 9.16, 7.34], [-4.43, 8.03, 6.55], [-4.43, 6.47, 8.9], [-2.22, 11.1, 9.07], [-2.22, 9.57, 11.22], [-4.43, 8.11, 11.22], [-4.43, 6.38, 13.44], [-2.22, 11.03, 13.44], [-2.22, 9.57, 15.65], [-4.43, 8.11, 15.65], [-4.43, 6.38, 17.87], [-2.22, 11.03, 17.87], [-2.22, 9.57, 20.08], [-4.43, 8.11, 20.08], [-4.42, 6.41, 22.35], [-2.2, 11.03, 22.27], [-2.2, 9.65, 24.57], [-4.41, 8.16, 24.53], [-4.41, 6.06, 26.38], [-2.2, 10.93, 26.81], [-6.65, 9.16, 7.34], [-0.0, 1.64, 6.55], [0.0, 0.09, 8.9], [2.21, 4.72, 9.07], [2.22, 3.19, 11.22], [0.0, 1.73, 11.22], [0.0, 0.0, 13.44], [2.22, 4.65, 13.44], [2.22, 3.19, 15.65], [0.0, 1.73, 15.65], [0.0, 0.0, 17.87], [2.22, 4.65, 17.87], [2.22, 3.19, 20.08], [0.0, 1.73, 20.08], [-4.43, 12.75, 22.31], [2.21, 4.63, 22.29], [2.2, 3.21, 24.58], [-0.02, 1.72, 24.51], [-4.48, 12.35, 26.31], [2.18, 4.43, 26.85], [-2.22, 2.78, 7.34], [-0.0, 8.03, 6.55], [0.0, 6.47, 8.9], [-2.22, 4.72, 9.07], [-2.22, 3.19, 11.22], [-0.0, 8.11, 11.22], [0.0, 6.38, 13.44], [-2.22, 4.65, 13.44], [-2.22, 3.19, 15.65], [-0.0, 8.11, 15.65], [0.0, 6.38, 17.87], [-2.22, 4.65, 17.87], [-2.22, 3.19, 20.08], [-0.0, 8.11, 20.08], [0.01, 6.38, 22.32], [-2.22, 4.66, 22.25], [-2.22, 3.22, 24.49], [-0.0, 8.12, 24.51], [0.0, 5.99, 26.28], [-2.23, 4.47, 26.73], [-2.41, 4.44, 49.45], [-2.5, 4.31, 47.79], [-3.49, 2.88, 47.56], [-0.85, 3.49, 47.22], [-0.13, 7.71, 45.38], [-1.92, 1.93, 45.07], [1.52, 6.9, 44.83], [1.43, 6.77, 43.16], [-3.37, 3.05, 42.53], [-3.28, 3.18, 40.86], [-0.09, 7.8, 40.64], [-1.99, 1.87, 40.31], [-3.44, 2.95, 38.48], [-0.9, 3.4, 38.15], [-2.15, 1.65, 37.92], [-2.07, 1.78, 36.26], [-2.44, 4.44, 35.63], [-2.51, 4.33, 33.96], [-3.5, 2.91, 33.7], [-0.87, 3.5, 33.37], [-0.12, 7.76, 31.46], [-1.91, 1.95, 31.12], [1.51, 6.93, 30.9], [1.38, 6.83, 29.22], [-0.2, 7.63, 49.45], [-0.29, 7.5, 47.79], [-1.27, 6.07, 47.56], [1.37, 6.68, 47.22], [-2.35, 4.52, 45.38], [0.29, 5.12, 45.07], [-0.7, 3.71, 44.83], [-0.78, 3.58, 43.16], [-1.15, 6.24, 42.53], [-1.07, 6.37, 40.86], [-2.31, 4.61, 40.64], [0.23, 5.06, 40.31], [-1.23, 6.14, 38.48], [1.31, 6.59, 38.15], [0.06, 4.84, 37.92], [0.15, 4.97, 36.26], [-0.22, 7.63, 35.63], [-0.3, 7.52, 33.97], [-1.29, 6.1, 33.7], [1.34, 6.7, 33.38], [-2.37, 4.54, 31.37], [0.27, 5.17, 31.13], [-0.68, 3.73, 30.9], [-0.65, 3.52, 29.24], [0.54, 2.31, 49.45], [0.45, 2.18, 47.79], [-0.53, 0.76, 47.56], [-6.76, 7.74, 47.22], [2.82, 5.59, 45.38], [-7.83, 6.19, 45.07], [-4.39, 11.15, 44.83], [-4.47, 11.03, 43.16], [-0.41, 0.92, 42.53], [-0.33, 1.05, 40.86], [2.86, 5.68, 40.64], [-7.89, 6.12, 40.31], [-0.49, 0.83, 38.48], [-6.81, 7.65, 38.15], [-8.06, 5.9, 37.92], [-7.98, 6.03, 36.26], [0.51, 2.31, 35.63], [0.44, 2.2, 33.97], [-0.55, 0.78, 33.7], [-6.77, 7.77, 33.39], [2.8, 5.61, 31.44], [-7.85, 6.23, 31.21], [-4.39, 11.19, 30.92], [-4.44, 11.15, 29.24], [2.76, 5.5, 49.45], [2.67, 5.37, 47.79], [1.68, 3.95, 47.56], [-4.54, 10.93, 47.22], [0.61, 2.4, 45.38], [-5.62, 9.38, 45.07], [-6.6, 7.96, 44.83], [-6.69, 7.84, 43.16], [1.8, 4.11, 42.53], [1.89, 4.24, 40.86], [0.64, 2.49, 40.64], [-5.68, 9.31, 40.31], [1.73, 4.02, 38.48], [-4.59, 10.84, 38.15], [-5.84, 9.09, 37.92], [-5.76, 9.22, 36.26], [2.73, 5.5, 35.63], [2.65, 5.39, 33.97], [1.66, 3.98, 33.7], [-4.57, 10.93, 33.39], [0.62, 2.44, 31.47], [-5.62, 9.4, 31.03], [-6.62, 7.97, 30.89], [-6.76, 7.76, 29.23], [-5.37, 6.57, 49.45], [-5.46, 6.44, 47.79], [-6.44, 5.01, 47.56], [-3.8, 5.62, 47.22], [-3.09, 9.84, 45.38], [-4.88, 4.06, 45.07], [-1.43, 9.02, 44.83], [-1.52, 8.9, 43.16], [-6.32, 5.18, 42.53], [-6.24, 5.3, 40.86], [-3.05, 9.93, 40.64], [-4.94, 4.0, 40.31], [-6.4, 5.08, 38.48], [-3.86, 5.53, 38.15], [-5.1, 3.77, 37.92], [-5.02, 3.91, 36.26], [-5.39, 6.56, 35.63], [-5.47, 6.45, 33.97], [-6.46, 5.04, 33.7], [-3.83, 5.61, 33.36], [-3.1, 9.87, 31.44], [-4.9, 4.1, 31.0], [-1.45, 9.03, 30.9], [-1.57, 8.76, 29.25], [-3.15, 9.76, 49.45], [-3.24, 9.63, 47.79], [-4.23, 8.2, 47.56], [-1.59, 8.81, 47.22], [-5.3, 6.65, 45.38], [-2.66, 7.25, 45.07], [-3.65, 5.83, 44.83], [-3.74, 5.71, 43.16], [-4.11, 8.37, 42.53], [-4.02, 8.5, 40.86], [-5.26, 6.74, 40.64], [-2.72, 7.19, 40.31], [-4.18, 8.27, 38.48], [-1.64, 8.72, 38.15], [-2.89, 6.96, 37.92], [-2.81, 7.1, 36.26], [-3.18, 9.75, 35.63], [-3.25, 9.65, 33.97], [-4.23, 8.22, 33.7], [-1.6, 8.83, 33.38], [-5.31, 6.68, 31.46], [-2.67, 7.26, 31.22], [-3.67, 5.88, 30.9], [-3.8, 5.92, 29.21]], "relaxed_positions_A": [[-2.22, 9.16, 7.34], [-4.43, 8.03, 6.55], [-4.43, 6.47, 8.9], [-2.22, 11.1, 9.07], [-2.22, 9.57, 11.22], [-4.43, 8.11, 11.22], [-4.43, 6.38, 13.44], [-2.22, 11.03, 13.44], [-2.22, 9.57, 15.65], [-4.43, 8.11, 15.65], [-4.43, 6.38, 17.87], [-2.22, 11.03, 17.87], [-2.22, 9.57, 20.08], [-4.43, 8.11, 20.08], [-4.44, 6.4, 22.31], [-2.21, 11.03, 22.3], [-2.2, 9.65, 24.59], [-4.43, 8.16, 24.52], [-4.44, 6.04, 26.28], [-2.22, 10.91, 26.86], [-6.65, 9.16, 7.34], [-0.0, 1.64, 6.55], [0.0, 0.09, 8.9], [2.21, 4.72, 9.07], [2.22, 3.19, 11.22], [0.0, 1.73, 11.22], [0.0, 0.0, 13.44], [2.22, 4.65, 13.44], [2.22, 3.19, 15.65], [0.0, 1.73, 15.65], [0.0, 0.0, 17.87], [2.22, 4.65, 17.87], [2.22, 3.19, 20.08], [0.0, 1.73, 20.08], [-4.44, 12.75, 22.29], [2.2, 4.64, 22.31], [2.19, 3.23, 24.58], [-0.02, 1.72, 24.51], [-4.49, 12.33, 26.25], [2.17, 4.43, 26.88], [-2.22, 2.78, 7.34], [-0.0, 8.03, 6.55], [0.0, 6.47, 8.9], [-2.22, 4.72, 9.07], [-2.22, 3.19, 11.22], [0.0, 8.11, 11.22], [0.0, 6.38, 13.44], [-2.22, 4.65, 13.44], [-2.22, 3.19, 15.65], [0.0, 8.11, 15.65], [0.0, 6.38, 17.87], [-2.22, 4.65, 17.87], [-2.22, 3.19, 20.08], [0.0, 8.11, 20.08], [-0.01, 6.39, 22.3], [-2.22, 4.66, 22.28], [-2.22, 3.23, 24.53], [-0.01, 8.12, 24.53], [-0.01, 5.98, 26.27], [-2.25, 4.48, 26.8], [-2.4, 4.45, 49.4], [-2.5, 4.32, 47.74], [-3.48, 2.89, 47.52], [-0.84, 3.5, 47.18], [-0.12, 7.72, 45.33], [-1.92, 1.94, 45.02], [1.53, 6.9, 44.78], [1.44, 6.78, 43.12], [-3.36, 3.06, 42.49], [-3.28, 3.18, 40.82], [-0.09, 7.81, 40.59], [-1.98, 1.88, 40.26], [-3.44, 2.96, 38.43], [-0.89, 3.41, 38.11], [-2.14, 1.65, 37.88], [-2.06, 1.79, 36.21], [-2.43, 4.44, 35.58], [-2.52, 4.32, 33.92], [-3.5, 2.89, 33.69], [-0.88, 3.5, 33.34], [-0.13, 7.75, 31.56], [-1.92, 1.94, 31.18], [1.5, 6.91, 30.96], [1.34, 6.83, 29.3], [-0.19, 7.64, 49.4], [-0.28, 7.51, 47.74], [-1.27, 6.08, 47.52], [1.37, 6.69, 47.18], [-2.34, 4.53, 45.33], [0.3, 5.13, 45.02], [-0.69, 3.71, 44.78], [-0.77, 3.59, 43.12], [-1.15, 6.25, 42.49], [-1.06, 6.38, 40.82], [-2.3, 4.62, 40.59], [0.24, 5.07, 40.26], [-1.22, 6.15, 38.43], [1.32, 6.6, 38.11], [0.07, 4.84, 37.88], [0.15, 4.98, 36.21], [-0.22, 7.63, 35.58], [-0.31, 7.51, 33.92], [-1.3, 6.09, 33.68], [1.35, 6.69, 33.36], [-2.37, 4.54, 31.43], [0.27, 5.16, 31.19], [-0.69, 3.71, 30.97], [-0.64, 3.49, 29.32], [0.55, 2.32, 49.4], [0.46, 2.19, 47.74], [-0.53, 0.76, 47.52], [-6.75, 7.75, 47.18], [2.83, 5.59, 45.33], [-7.82, 6.19, 45.02], [-4.38, 11.16, 44.78], [-4.47, 11.03, 43.12], [-0.41, 0.93, 42.49], [-0.32, 1.06, 40.82], [2.87, 5.68, 40.59], [-7.89, 6.13, 40.26], [-0.48, 0.83, 38.43], [-6.8, 7.66, 38.11], [-8.05, 5.91, 37.88], [-7.97, 6.04, 36.21], [0.52, 2.32, 35.58], [0.43, 2.19, 33.92], [-0.55, 0.76, 33.69], [-6.77, 7.76, 33.38], [2.79, 5.6, 31.52], [-7.85, 6.22, 31.26], [-4.4, 11.17, 30.98], [-4.46, 11.12, 29.31], [2.76, 5.51, 49.4], [2.67, 5.38, 47.74], [1.69, 3.95, 47.52], [-4.53, 10.94, 47.18], [0.61, 2.4, 45.33], [-5.61, 9.38, 45.02], [-6.6, 7.97, 44.78], [-6.68, 7.84, 43.12], [1.81, 4.12, 42.49], [1.89, 4.25, 40.82], [0.65, 2.49, 40.59], [-5.67, 9.32, 40.26], [1.73, 4.02, 38.43], [-4.59, 10.85, 38.11], [-5.84, 9.1, 37.88], [-5.75, 9.23, 36.21], [2.74, 5.51, 35.58], [2.64, 5.38, 33.92], [1.65, 3.96, 33.69], [-4.57, 10.92, 33.35], [0.62, 2.43, 31.57], [-5.62, 9.4, 31.12], [-6.63, 7.96, 30.97], [-6.76, 7.78, 29.31], [-5.36, 6.57, 49.4], [-5.45, 6.44, 47.74], [-6.43, 5.02, 47.52], [-3.8, 5.62, 47.18], [-3.08, 9.85, 45.33], [-4.87, 4.07, 45.02], [-1.43, 9.03, 44.78], [-1.51, 8.91, 43.12], [-6.31, 5.18, 42.49], [-6.23, 5.31, 40.82], [-3.04, 9.94, 40.59], [-4.93, 4.0, 40.26], [-6.39, 5.09, 38.43], [-3.85, 5.53, 38.11], [-5.1, 3.78, 37.88], [-5.02, 3.91, 36.21], [-5.39, 6.57, 35.58], [-5.48, 6.44, 33.92], [-6.47, 5.02, 33.69], [-3.83, 5.6, 33.34], [-3.09, 9.86, 31.51], [-4.9, 4.09, 31.08], [-1.45, 9.02, 30.97], [-1.54, 8.74, 29.32], [-3.14, 9.76, 49.4], [-3.23, 9.63, 47.74], [-4.22, 8.21, 47.52], [-1.58, 8.81, 47.18], [-5.29, 6.66, 45.33], [-2.66, 7.26, 45.02], [-3.64, 5.84, 44.78], [-3.73, 5.72, 43.12], [-4.1, 8.37, 42.49], [-4.01, 8.5, 40.82], [-5.26, 6.75, 40.59], [-2.72, 7.19, 40.26], [-4.18, 8.28, 38.43], [-1.63, 8.72, 38.11], [-2.88, 6.97, 37.88], [-2.8, 7.1, 36.21], [-3.17, 9.76, 35.58], [-3.26, 9.63, 33.92], [-4.23, 8.2, 33.69], [-1.6, 8.83, 33.35], [-5.32, 6.67, 31.56], [-2.67, 7.26, 31.26], [-3.68, 5.86, 30.95], [-3.85, 5.92, 29.28]], "largest_force_eV_per_A": 0.058}, "notes_on_the_results": {"warnings": ["In r²SCAN's narrower gaps the two crystals' bands overlap, so charge that passes between them may make the offsets too small."]}, "run_times": ["structure search with the learned potential PET-MAD and D3 (204 atoms): 733 s on 16 vCPUs (AMD EPYC).", "r²SCAN+rVV10 potentials and edges of a bulk crystal in our DFT code, 2 runs (4 to 16 atoms): 5 to 6 s each on 16 vCPUs (AMD EPYC).", "HSE06 band edges of a bulk crystal in our DFT code, 2 runs (4 to 16 atoms): 8 to 13 s each on 16 vCPUs (AMD EPYC, Intel Xeon).", "r²SCAN+rVV10 relaxation of a slab in our DFT code, 5 runs (60 to 204 atoms): 37 to 1,226 s each on 16 vCPUs (AMD EPYC, Intel Xeon).", "r²SCAN+rVV10 single point of a slab in our DFT code, 5 runs (60 to 204 atoms): 42 to 497 s each on 16 vCPUs (AMD EPYC, Intel Xeon)."]}